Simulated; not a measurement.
{"material": "P-62m TaN(11-20) on P2₁2₁2₁ As₂O₅(100)", "family": "metals on semiconductors and insulators", "design": {"substrate": "As2O5", "film": "TaN", "fit": 1}, "method": "One abrupt interface between two stoichiometric slabs in vacuum, at 0 K, with the film strained to the substrate. Indices are on the axes of each space group's standard setting. Each crystal was relaxed beforehand in r²SCAN+rVV10 in VASP. The learned potential PET-MAD ranked its faces and endings, and with D3 chose the arrangement, and but for magnetic metals and some other magnets set the film's thinning and inner displacements and each slab's far face, which DFT holds as they are. r²SCAN+rVV10 in our DFT code (PAW, 480 eV, dipole correction) relaxed up to 6 Å on each side of the interface, and the same atoms of each slab alone, for up to three pairs of endings. The values are those of the pair with the highest work of separation less the cost of its two cuts, which is the potential's less what the bare slabs gain in DFT. That pair's bare film is then compared, by its shape, with a table, made once beforehand, of the substrates that this library's calculations relaxed for the same cut of its face. Here the most like of them lies clearly above the lowest in a cell that tiles this one, of those with no more paired anions. So the film is also started from that lowest slab, strained to fit, and relaxed and run in the same way as the search's. It ends 0.74 J/m² lower, so the work of separation, the film's bare levels and the dipole are that film's. Band edges are those of the unstrained bulk crystals in HSE06, plus any spin–orbit shift, lined up by the atoms' potentials in each slab's middle, and followed to the interface along any field there. The spin–orbit shifts of As₂O₅ are from r²SCAN in VASP.", "check_against_measurements": {"summary": "The barriers were compared with published measurements on 249 pairs, whatever face was measured and with a pair's two barriers related by its measured gap, and were 0.45 eV off for electrons and 0.53 for holes (root mean square), with the largest misses on wide gaps. Their differences between two substrates under one metal beat predicting none, though for electrons only narrowly without the gaps of over 5 eV, but those between two metals on one substrate didn't: they were 0.44 eV off against 0.38, though 70% of those measured at 0.2 eV or more had the right sign. The works were compared with those of 62 pairs, mostly from liquid drops on ceramics or glass and then raised by 28% (the median by which the solid metals' calculated surface energies exceed their liquids' measured surface tensions), and were 0.76 J/m² too high on average, most of all on nitrides, SiC and diamond, and their differences were worse than predicting none (1.04 against 0.54 J/m²). The dipole is unchecked. Where two metals' barriers were calculated to differ by 0.65 eV or more, the measured difference was typically a third of that, so a ranking of metals is the calculation's, and may not hold in real contacts. The 25 electron barriers that were calculated at 0.6 eV or less, with 1.5 eV or more for holes, were 0.5 eV too low on average. About a fifth of the library was added after this comparison: most of its magnets, ordered alloys and semimetals, every crystal of over 24 atoms, and those with Pr, Nd or a noble gas. Eleven electron barriers with those metals, seven of them Cr's, were then 0.77 eV off, or 0.43 without Cr on BN, which was 2.2 eV too low. Three more were stopped unfinished.", "properties": {"electron barrier": {"bar": "missed, with an error in a change of substrate of 0.63 eV, against a bar of 0.40 and 1.31 for predicting no change", "least_change_taken_as_resolved": "0.65 eV"}, "hole barrier": {"bar": "missed, with an error in a change of substrate of 0.80 eV, against a bar of 0.40 and 1.71 for predicting no change", "least_change_taken_as_resolved": "0.8 eV"}}, "failed": {"a barrier's change between two metals on one substrate": "an error of 0.44 eV, against a bar of 0.40 and 0.38 for predicting no change", "work of separation": "an error in a change of 1.04 J/m², against a bar of 0.45 and 0.54 for predicting no change"}}, "known_limit": "Against measurements of liquid metals on crystals with a gap, this method's works of separation did worse than predicting no change. They are those of ideal, clean faces, and can be many times the measured ones, above all on diamond, SiC and nitrides.", "warnings": ["Only those faces of As₂O₅ that have small cells were tried, so it may have one of lower energy.", "Nothing tests how far the two crystals would react in time, or whether this interface could be grown. Other faces, endings or oxygen contents can give very different values."], "caution": "Some of these results are doubtful; see the notes after them.", "substrate": {"formula": "As2O5", "space_group": "P2_12_12_1", "lattice_lengths_A": [4.635, 8.477, 8.655], "face": "(100)", "cells_in_the_ending": 1, "outer_planes_before_relaxing": "O, O₂ at 0.8 Å, As₂O at 1.2 Å, O at 1.4 Å (the cut goes through a plane of As₂O₃, and leaves it partly filled, with As₂O₂)", "on_the_relaxed_bare_face": "each element's outermost atom lies at a depth of 0.0 Å for O and 1.2 Å for As", "hse06_gap_eV": 3.79, "r2scan_rvv10_gap_without_spin_orbit_coupling_eV": 2.52, "spin_orbit_coupling_included": true, "bare_ionisation_energy_eV": 9.82, "bare_electron_affinity_eV": 6.03}, "film": {"formula": "TaN", "space_group": "P-62m", "lattice_lengths_A": [5.193, 5.193, 2.905], "face": "(11-20)", "cells_in_the_ending": 1, "outer_planes_before_relaxing": "N₂, N at 0.5 Å, Ta₃ at 1.0 Å, N₂ at 2.6 Å", "on_the_relaxed_bare_face": "each element's outermost atom lies at a depth of 0.0 Å for N and 0.6 Å for Ta", "note": "The lattice lengths are the unstrained crystal's, and the bare levels the strained film's.", "bare_work_function_eV": 5.05}, "fit": "3 cells of TaN(11-20) on 1 of As₂O₅(100), with [0001] along [010], in 73.4 Å² and 202 atoms; the film is strained by −2.7% and −3.8% in the plane and +2.7% along its normal", "values": {"electron_barrier_eV": -0.06, "hole_barrier_eV": 3.85, "work_of_separation_J_per_m2": null, "shortest_distance_across_A": 1.96, "interface_dipole_eV": -0.92}, "standard_errors": {"electron_barrier_eV": 0.2, "hole_barrier_eV": 0.2, "interface_dipole_eV": 0.2}, "definitions": {"electron_barrier_eV": "The substrate's conduction edge less the Fermi level.", "hole_barrier_eV": "The Fermi level less the substrate's valence edge.", "work_of_separation_J_per_m2": "The energy to part the interface into two relaxed slabs, with the film still strained.", "shortest_distance_across_A": "The shortest distance between an atom of the substrate and one of the film.", "interface_dipole_eV": "How far joining raises the film's levels against the substrate's, from where a common vacuum level puts them.", "standard_errors": "Rough allowances for tied endings, a field in a slab, charge in r²SCAN's bands or a semimetal's gap on the k-mesh. They aren't statistical, and leave out the method's own error."}, "search": ["As₂O₅ ends, before relaxing and in one cell of its face, in O, O₂ at 0.8 Å, As₂O at 1.2 Å, O at 1.4 Å (the cut goes through a plane of As₂O₃, and leaves it partly filled, with As₂O₂)", "TaN ends, before relaxing and in one cell of its face, in N₂, N at 0.5 Å, Ta₃ at 1.0 Å, N₂ at 2.6 Å"], "other_endings": ["with As₂O₅ ending in AsO, O₂ at 0.9 Å, AsO₂ at 1.3 Å, AsO₂ at 2.2 Å (the cut goes through a plane of As₂O₃, and leaves it partly filled, with AsO), the search's own cells rank 0.80 J/m² behind in the same DFT, and that pair was taken no further", "with As₂O₅ ending in AsO, AsO₂ at 1.2 Å, O at 1.4 Å, O at 1.8 Å (the cut goes through a plane of As₂O₃, and leaves it partly filled, with AsO), the search's own cells rank 0.89 J/m² behind in the same DFT, and that pair was taken no further"], "bonding": "shortest distance across 1.96 Å (Ta–O, the film's atom first); contacts within 1.17 times their covalent radii and 0.7 Å of both atoms' shortest: Ta–O 5.5 per nm² at 1.96–2.47 Å", "structure": {"cell_A": [[8.477, 0.0, 0.0], [0.0, 8.655, 0.0], [0.0, 0.0, 48.0]], "symbols": "O O O As As O O O O As As O O O O O O As As O O O O As As O O O O O O As As O O O O As As O O O O O O As As O O O O As As O O O O O O As As O O O O As As O O O O O O As As O O O O As As O O O O O O As As O O O O As As O O O O O O As As O O O O As As O O O Ta Ta Ta N N N Ta Ta Ta N N N Ta Ta Ta N N N Ta Ta Ta N N N Ta Ta Ta N N N Ta Ta Ta N N N Ta Ta Ta N N N Ta Ta Ta N N N Ta Ta Ta N N N Ta Ta Ta N N N Ta Ta Ta N N N Ta Ta Ta N N N Ta Ta Ta N N N Ta Ta Ta N N N Ta Ta Ta N N N", "substrate_atoms": 112, "positions_from_the_learned_potential_A": [[7.46, 2.21, 7.46], [1.59, 1.24, 8.35], [4.35, 1.17, 8.4], [5.56, 5.02, 8.72], [8.32, 1.66, 8.69], [1.89, 8.5, 8.55], [8.01, 0.11, 9.42], [4.28, 3.91, 9.32], [6.88, 4.63, 9.8], [4.47, 2.19, 9.63], [1.03, 7.98, 10.05], [4.97, 6.49, 9.68], [0.09, 2.74, 10.02], [6.08, 2.09, 10.29], [2.28, 6.63, 10.31], [8.32, 6.82, 10.64], [3.3, 2.15, 10.91], [7.14, 3.34, 11.01], [3.88, 6.78, 10.93], [1.43, 0.4, 11.3], [4.11, 8.43, 11.27], [8.43, 4.38, 11.89], [5.78, 3.91, 12.06], [8.2, 6.02, 12.14], [2.97, 0.9, 12.16], [7.52, 2.02, 12.24], [4.02, 5.79, 12.28], [6.59, 6.43, 12.5], [1.92, 2.17, 12.97], [4.45, 1.44, 13.08], [0.96, 6.45, 13.19], [5.52, 5.15, 13.3], [0.28, 1.87, 13.36], [2.69, 8.3, 13.44], [0.04, 0.21, 13.64], [4.28, 4.12, 14.12], [6.92, 4.7, 14.33], [4.52, 2.46, 14.42], [1.29, 7.8, 14.45], [5.16, 6.54, 14.51], [0.18, 2.88, 14.69], [6.15, 2.18, 14.84], [2.33, 6.5, 15.24], [8.29, 7.21, 15.39], [3.31, 2.22, 15.57], [7.19, 3.48, 15.63], [3.96, 6.78, 15.66], [1.56, 0.37, 15.75], [4.2, 8.45, 15.96], [8.44, 4.53, 16.44], [5.79, 3.96, 16.65], [8.2, 6.2, 16.74], [2.95, 0.85, 16.77], [7.55, 2.11, 16.83], [4.06, 5.78, 17.01], [6.56, 6.48, 17.16], [1.91, 2.15, 17.56], [4.42, 1.45, 17.71], [0.92, 6.44, 17.89], [5.53, 5.18, 17.95], [0.28, 1.87, 17.98], [2.68, 8.29, 18.07], [0.04, 0.21, 18.28], [4.28, 4.12, 18.76], [6.92, 4.7, 18.97], [4.52, 2.46, 19.06], [1.29, 7.8, 19.09], [5.16, 6.54, 19.14], [0.18, 2.88, 19.33], [6.15, 2.18, 19.48], [2.33, 6.5, 19.88], [8.29, 7.21, 20.02], [3.31, 2.22, 20.21], [7.19, 3.48, 20.27], [3.96, 6.78, 20.29], [1.56, 0.37, 20.38], [4.2, 8.45, 20.59], [8.43, 4.52, 21.12], [5.81, 3.95, 21.36], [8.22, 6.19, 21.35], [2.95, 0.84, 21.37], [7.53, 2.1, 21.51], [4.06, 5.82, 21.68], [6.59, 6.5, 21.79], [1.89, 2.1, 22.23], [4.4, 1.45, 22.41], [0.89, 6.35, 22.58], [5.54, 5.24, 22.55], [0.27, 1.73, 22.56], [2.67, 8.24, 22.66], [8.48, 0.08, 22.87], [4.37, 4.21, 23.49], [6.98, 4.83, 23.66], [4.61, 2.52, 23.68], [1.29, 7.74, 23.69], [5.25, 6.63, 23.81], [0.22, 2.56, 24.07], [6.24, 2.28, 24.06], [2.43, 6.5, 24.49], [8.43, 7.18, 24.86], [3.54, 2.36, 25.0], [7.45, 3.58, 24.72], [4.02, 6.89, 24.9], [1.6, 0.41, 24.89], [4.21, 8.51, 25.4], [0.4, 4.5, 25.38], [6.76, 3.28, 26.25], [0.17, 6.05, 26.13], [2.84, 0.98, 25.94], [4.27, 6.0, 26.33], [7.15, 5.8, 26.89], [1.42, 6.39, 27.17], [5.56, 0.9, 40.54], [6.98, 3.71, 40.24], [6.98, 6.75, 40.24], [5.56, 5.23, 40.19], [5.56, 2.43, 39.25], [5.56, 8.02, 39.25], [5.56, 5.22, 37.87], [6.98, 8.09, 37.63], [6.98, 2.35, 37.63], [5.56, 0.9, 37.07], [5.56, 6.83, 36.66], [5.56, 3.61, 36.66], [5.56, 0.89, 35.07], [6.97, 3.76, 35.02], [6.97, 6.68, 35.02], [5.56, 5.22, 34.45], [5.56, 2.56, 33.95], [5.56, 7.88, 33.94], [5.57, 5.24, 32.41], [6.98, 8.09, 32.34], [6.97, 2.4, 32.33], [5.56, 0.9, 31.7], [5.62, 6.87, 31.31], [5.51, 3.58, 31.37], [5.56, 0.89, 29.63], [7.03, 3.97, 28.07], [6.88, 6.71, 29.6], [5.55, 5.2, 28.91], [5.64, 2.58, 28.68], [5.5, 7.87, 28.63], [8.39, 0.9, 40.54], [1.33, 3.71, 40.24], [1.32, 6.75, 40.24], [8.39, 5.23, 40.19], [8.39, 2.43, 39.25], [8.39, 8.02, 39.25], [8.39, 5.22, 37.87], [1.32, 8.09, 37.63], [1.32, 2.35, 37.63], [8.39, 0.9, 37.07], [8.39, 6.83, 36.66], [8.39, 3.61, 36.66], [8.39, 0.89, 35.07], [1.32, 3.76, 35.02], [1.32, 6.68, 35.02], [8.39, 5.22, 34.45], [8.39, 2.56, 33.95], [8.39, 7.88, 33.94], [8.4, 5.21, 32.39], [1.31, 8.09, 32.33], [1.34, 2.35, 32.36], [8.37, 0.91, 31.72], [8.38, 6.87, 31.25], [8.45, 3.54, 31.36], [8.38, 0.98, 29.65], [1.26, 3.75, 29.67], [1.36, 6.75, 29.49], [8.33, 5.21, 29.16], [8.43, 2.64, 28.58], [8.3, 7.94, 28.77], [2.74, 0.9, 40.54], [4.15, 3.71, 40.24], [4.15, 6.75, 40.24], [2.74, 5.23, 40.19], [2.74, 2.43, 39.25], [2.74, 8.02, 39.25], [2.74, 5.22, 37.87], [4.15, 8.09, 37.63], [4.15, 2.35, 37.63], [2.74, 0.9, 37.07], [2.74, 6.83, 36.66], [2.74, 3.61, 36.66], [2.74, 0.89, 35.07], [4.15, 3.76, 35.02], [4.15, 6.68, 35.02], [2.74, 5.22, 34.45], [2.74, 2.56, 33.95], [2.73, 7.88, 33.94], [2.72, 5.27, 32.4], [4.15, 8.03, 32.31], [4.15, 2.35, 32.36], [2.75, 0.88, 31.75], [2.66, 6.91, 31.3], [2.75, 3.59, 31.31], [2.73, 0.91, 29.7], [4.26, 3.73, 29.66], [4.09, 6.49, 28.18], [2.81, 5.21, 29.1], [2.78, 2.6, 28.8], [2.81, 7.94, 28.63]], "relaxed_positions_A": [[7.46, 2.21, 7.46], [1.59, 1.24, 8.35], [4.35, 1.17, 8.4], [5.56, 5.02, 8.72], [8.32, 1.66, 8.69], [1.89, 8.5, 8.55], [8.01, 0.11, 9.42], [4.28, 3.91, 9.32], [6.88, 4.63, 9.8], [4.47, 2.19, 9.63], [1.03, 7.98, 10.05], [4.97, 6.49, 9.68], [0.09, 2.74, 10.02], [6.08, 2.09, 10.29], [2.28, 6.63, 10.31], [8.32, 6.82, 10.64], [3.3, 2.15, 10.91], [7.14, 3.34, 11.01], [3.88, 6.78, 10.93], [1.43, 0.4, 11.3], [4.11, 8.43, 11.27], [8.43, 4.38, 11.89], [5.78, 3.91, 12.06], [8.2, 6.02, 12.14], [2.97, 0.9, 12.16], [7.52, 2.02, 12.24], [4.02, 5.79, 12.28], [6.59, 6.43, 12.5], [1.92, 2.17, 12.97], [4.45, 1.44, 13.08], [0.96, 6.45, 13.19], [5.52, 5.15, 13.3], [0.28, 1.87, 13.36], [2.69, 8.3, 13.44], [0.04, 0.21, 13.64], [4.28, 4.12, 14.12], [6.92, 4.7, 14.33], [4.52, 2.46, 14.42], [1.29, 7.8, 14.45], [5.16, 6.54, 14.51], [0.18, 2.88, 14.69], [6.15, 2.18, 14.84], [2.33, 6.5, 15.24], [8.29, 7.21, 15.39], [3.31, 2.22, 15.57], [7.19, 3.48, 15.63], [3.96, 6.78, 15.66], [1.56, 0.37, 15.75], [4.2, 8.45, 15.96], [8.44, 4.53, 16.44], [5.79, 3.96, 16.65], [8.2, 6.2, 16.74], [2.95, 0.85, 16.77], [7.55, 2.11, 16.83], [4.06, 5.78, 17.01], [6.56, 6.48, 17.16], [1.91, 2.15, 17.56], [4.42, 1.45, 17.71], [0.92, 6.44, 17.89], [5.53, 5.18, 17.95], [0.28, 1.87, 17.98], [2.68, 8.29, 18.07], [0.04, 0.21, 18.28], [4.28, 4.12, 18.76], [6.92, 4.7, 18.97], [4.52, 2.46, 19.06], [1.29, 7.8, 19.09], [5.16, 6.54, 19.14], [0.18, 2.88, 19.33], [6.15, 2.18, 19.48], [2.33, 6.5, 19.88], [8.29, 7.21, 20.02], [3.31, 2.22, 20.21], [7.19, 3.48, 20.27], [3.96, 6.78, 20.29], [1.56, 0.37, 20.38], [4.2, 8.45, 20.59], [8.43, 4.52, 21.09], [5.81, 3.96, 21.33], [8.22, 6.19, 21.36], [2.95, 0.84, 21.4], [7.54, 2.1, 21.48], [4.06, 5.79, 21.65], [6.58, 6.49, 21.76], [1.88, 2.1, 22.21], [4.39, 1.46, 22.4], [0.91, 6.35, 22.55], [5.54, 5.23, 22.56], [0.26, 1.72, 22.57], [2.67, 8.23, 22.65], [8.48, 0.07, 22.86], [4.36, 4.18, 23.46], [6.98, 4.81, 23.62], [4.61, 2.5, 23.7], [1.29, 7.72, 23.72], [5.23, 6.6, 23.79], [0.21, 2.56, 24.06], [6.25, 2.27, 24.02], [2.45, 6.49, 24.45], [8.43, 7.16, 24.81], [3.55, 2.34, 25.01], [7.45, 3.58, 24.73], [4.03, 6.86, 24.92], [1.62, 0.39, 24.9], [4.24, 8.49, 25.35], [0.39, 4.51, 25.36], [6.74, 3.27, 26.23], [0.16, 6.06, 26.13], [2.88, 0.93, 25.98], [4.28, 5.96, 26.31], [7.14, 5.83, 26.86], [1.45, 6.39, 27.1], [5.56, 0.89, 40.54], [6.97, 3.7, 40.24], [6.97, 6.74, 40.24], [5.56, 5.22, 40.19], [5.56, 2.43, 39.25], [5.56, 8.02, 39.25], [5.56, 5.22, 37.87], [6.97, 8.09, 37.63], [6.97, 2.35, 37.63], [5.56, 0.89, 37.07], [5.56, 6.82, 36.66], [5.56, 3.6, 36.66], [5.56, 0.88, 35.07], [6.97, 3.75, 35.01], [6.97, 6.67, 35.02], [5.56, 5.21, 34.44], [5.56, 2.55, 33.94], [5.56, 7.87, 33.94], [5.56, 5.22, 32.42], [6.97, 8.07, 32.34], [6.97, 2.39, 32.31], [5.56, 0.88, 31.74], [5.61, 6.85, 31.32], [5.51, 3.57, 31.36], [5.56, 0.89, 29.67], [7.02, 3.94, 28.08], [6.91, 6.73, 29.55], [5.54, 5.19, 28.91], [5.62, 2.57, 28.66], [5.5, 7.87, 28.62], [8.39, 0.89, 40.54], [1.32, 3.7, 40.24], [1.32, 6.74, 40.24], [8.39, 5.22, 40.19], [8.39, 2.43, 39.25], [8.38, 8.02, 39.25], [8.38, 5.22, 37.87], [1.32, 8.09, 37.63], [1.32, 2.35, 37.63], [8.38, 0.89, 37.07], [8.38, 6.82, 36.66], [8.38, 3.6, 36.66], [8.38, 0.88, 35.07], [1.32, 3.75, 35.01], [1.32, 6.67, 35.02], [8.38, 5.21, 34.44], [8.38, 2.55, 33.94], [8.38, 7.87, 33.94], [8.42, 5.2, 32.39], [1.31, 8.08, 32.34], [1.33, 2.33, 32.36], [8.37, 0.9, 31.76], [8.37, 6.87, 31.27], [8.44, 3.51, 31.36], [8.37, 0.96, 29.71], [1.26, 3.76, 29.68], [1.36, 6.74, 29.54], [8.33, 5.2, 29.14], [8.4, 2.61, 28.6], [8.33, 7.94, 28.77], [2.73, 0.89, 40.54], [4.15, 3.7, 40.24], [4.15, 6.74, 40.24], [2.74, 5.22, 40.19], [2.74, 2.43, 39.25], [2.73, 8.02, 39.25], [2.73, 5.22, 37.87], [4.15, 8.09, 37.63], [4.15, 2.35, 37.63], [2.73, 0.89, 37.07], [2.73, 6.82, 36.66], [2.73, 3.6, 36.66], [2.73, 0.88, 35.07], [4.14, 3.75, 35.01], [4.14, 6.67, 35.02], [2.73, 5.21, 34.44], [2.73, 2.55, 33.94], [2.73, 7.87, 33.94], [2.69, 5.25, 32.39], [4.14, 8.03, 32.3], [4.15, 2.35, 32.35], [2.75, 0.87, 31.78], [2.67, 6.91, 31.31], [2.74, 3.56, 31.31], [2.74, 0.9, 29.74], [4.22, 3.7, 29.62], [4.09, 6.48, 28.2], [2.81, 5.2, 29.1], [2.75, 2.57, 28.78], [2.81, 7.93, 28.63]], "largest_force_eV_per_A": 0.057}, "notes_on_the_results": {"warnings": ["As₂O₅'s bare levels, and so the dipole, are those of its partly filled plane, and may be far from a real surface's. So may the line-up, where the crystals hardly bond.", "The Fermi level has reached r²SCAN's own conduction band, whose carriers hold it back, so the barriers are less sure. The edges are read just behind the relaxed atoms.", "A negative barrier's size isn't reliable, since the edges were corrected after the charge had settled, and the k-mesh misses the band's extremum. It means that there is little or no barrier, and that the other is about the gap.", "The joined cell has rearranged, moving an atom of O in As₂O₅ by 1.2 Å and an atom of Ta in TaN by 1.6 Å, and another search could end elsewhere.", "Alone, the slab of TaN has rearranged, moving an atom of Ta by 1.4 Å. Its bare levels are that slab's, and the work is measured against it.", "The joined cell is the search's own, and wasn't started again from the lower bare film, so it may not be the lowest. A lower one would have a higher work, and could have another line-up and dipole.", "The comparison with measurements had each search's own bare slabs and joined cell, so it doesn't test a work that is found this way."], "why_null": "Values of work_of_separation_J_per_m2 that aren't known to be sound are left out."}, "run_times": ["structure search with the learned potential PET-MAD and D3 (202 atoms): 911 s on 16 vCPUs (Intel Xeon).", "r²SCAN+rVV10 potentials and edges of a bulk crystal in our DFT code (28 atoms): 23 s on 16 vCPUs (Intel Xeon).", "HSE06 band edges of a bulk crystal in our DFT code (28 atoms): 14 s on 60 vCPUs (AMD EPYC).", "r²SCAN+rVV10 relaxation of a slab in our DFT code, 7 runs (90 to 202 atoms): 60 to 1,690 s each on 16 vCPUs (AMD EPYC, Intel Xeon).", "r²SCAN+rVV10 single point of a slab in our DFT code, 7 runs (90 to 202 atoms): 74 to 530 s each on 16 vCPUs (AMD EPYC, Intel Xeon).", "r²SCAN+rVV10 relaxation of the film that starts from the table's slab in our DFT code (90 atoms): 286 s on 16 vCPUs (Intel Xeon).", "r²SCAN+rVV10 single point of the film that starts from the table's slab in our DFT code (90 atoms): 57 s on 16 vCPUs (Intel Xeon).", "HSE06 band edges of As₂O₅, at listed points and over the zone, in our DFT code (28 atoms): 21 s on 16 vCPUs (AMD EPYC)."]}